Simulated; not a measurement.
{"series": "Adsorption of trimethylsilyl compounds, Me3SiX, on a free sheet of graphene", "what_changes": "the group X", "about": "These values are gathered from the members' own records, and the series may have further members that aren't given here. A pair of members is compared in the methods that have both. The methods disagree on it if two put it in opposite orders, each by more than any stated margin, and it's otherwise too close to tell if one is within that margin. Signs are counted likewise. A percentage is null where the mean size is within the margin. Agreement between methods doesn't show that they're right.", "quantities": [{"quantity": "adsorption energy, in eV", "methods_and_checks": ["Plane-wave PAW DFT, with one adsorbate in a periodic slab's cell. A learned potential proposed the poses, r²SCAN+rVV10 relaxed the best, and the other functionals took its lowest structure, which they relaxed again on metals and left as it was elsewhere, so another form may be lower in them. Each value is for the lowest structure found in which the adsorbate stays whole, counted from the clean slab and the free adsorbate, and is negative for binding. A member that reacted in every start, or in effect in its lowest structure, is missing. Reactions weren't searched for and no barrier was calculated, so a member with no remark on a lower product may be only metastable too. Members can also differ in their cell, as each one's coverage shows, and unlike surfaces in their slab's thickness and in how fully they're ended."], "members": [{"member": "SiHMe3", "note": "0.8 per nm²; no bond to the surface; its class is unchecked against measurements", "r²SCAN+rVV10": -0.32, "rev-vdW-DF2": -0.33, "RPBE-D3": -0.36}, {"member": "SiMe4", "note": "0.8 per nm²; no bond to the surface; its class is unchecked against measurements", "r²SCAN+rVV10": -0.33, "rev-vdW-DF2": -0.33, "RPBE-D3": -0.36}, {"member": "SiMe3Cl", "note": "0.8 per nm²; no bond to the surface; its class is unchecked against measurements", "r²SCAN+rVV10": -0.36, "rev-vdW-DF2": -0.36, "RPBE-D3": -0.37}, {"member": "SiMe3(NMe2)", "note": "0.8 per nm²; no bond to the surface; its class is unchecked against measurements", "r²SCAN+rVV10": -0.53, "rev-vdW-DF2": -0.51, "RPBE-D3": -0.53}, {"member": "SiMe3(NHSiMe3)", "note": "0.8 per nm²; no bond to the surface; its class is unchecked against measurements", "r²SCAN+rVV10": -0.52, "rev-vdW-DF2": -0.52, "RPBE-D3": -0.54}], "agreement": {"margin": 0.05, "all methods": {"on_each_member's_sign": {"agree": 5, "disagree": 0}, "on_each_pair's_order": {"agree": 6, "disagree": 0, "too_close_to_tell": 4}}, "rev-vdW-DF2 against r²SCAN+rVV10": {"on_each_member's_sign": {"agree": 5, "disagree": 0}, "on_each_pair's_order": {"agree": 6, "disagree": 0, "too_close_to_tell": 4}, "mean_difference": 0.002, "mean_absolute_difference_as_percent_of_the_mean_size": 1.5, "mean_absolute_difference_in_changes_between_members_as_percent_of_their_mean_size": 9.8}, "RPBE-D3 against r²SCAN+rVV10": {"on_each_member's_sign": {"agree": 5, "disagree": 0}, "on_each_pair's_order": {"agree": 6, "disagree": 0, "too_close_to_tell": 4}, "mean_difference": -0.02, "mean_absolute_difference_as_percent_of_the_mean_size": 4.9, "mean_absolute_difference_in_changes_between_members_as_percent_of_their_mean_size": 16.4}}}]}